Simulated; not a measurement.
{"material": "F-43m CdTe(110) on P2₁/c NdPO₄(001)", "family": "junctions of semiconductors and insulators", "design": {"substrate": "NdPO4", "film": "CdTe", "fit": 1}, "method": "One abrupt interface between two stoichiometric slabs in vacuum, at 0 K, with the film strained to the substrate. Indices are on the axes of each space group's standard setting. Each crystal was relaxed beforehand in r²SCAN+rVV10 in VASP. The learned potential PET-MAD ranked its faces and endings, and with D3 chose the arrangement, and but for magnetic metals and some other magnets set the film's thinning and inner displacements and each slab's far face, which DFT holds as they are. r²SCAN+rVV10 in our DFT code (PAW, 480 eV, dipole correction) relaxed up to 6 Å on each side of the interface, and the same atoms of each slab alone, for up to three pairs of endings. The values are those of the pair with the highest work of separation less the cost of its two cuts, which is the potential's less what the bare slabs gain in DFT. Band edges are those of the unstrained bulk crystals in HSE06, plus any spin–orbit shift from r²SCAN in VASP, lined up by the atoms' potentials in each slab's middle, and followed to the interface along any field there.", "check_against_measurements": {"summary": "The valence offsets were compared with published measurements on 103 pairs, whatever face was measured, and the conduction offsets on 40, many of them derived from measured gaps. They were 0.91 and 0.93 eV off (root mean square). Half of the valence offsets were within 0.38 eV, but 19 missed by over 1 eV, and the worst by 3.9 eV. Sorted afterwards, those with a face that is said to be made neutral by a partly filled plane, or with a warning of a field, did no better than predicting no change, and those with a gap of over 6 eV were about 1.2 eV off. The work and the dipole are unchecked. About a fifth of the library was added after this comparison: most of its magnets, ordered alloys and semimetals, every crystal of over 24 atoms, and those with Pr, Nd or a noble gas.", "properties": {"valence offset": {"bar": "missed, with a mean error in a change of 0.92 eV, against a bar of 0.35 and 1.76 for predicting no change", "least_change_taken_as_resolved": "0.95 eV"}, "conduction offset": {"bar": "missed, with a mean error in a change of 0.70 eV, against a bar of 0.35 and 1.42 for predicting no change", "least_change_taken_as_resolved": "0.95 eV"}}}, "known_limit": "Our DFT code often warns that a k-mesh, which is shifted off Γ, lacks the crystal's symmetry. For 107 bulk crystals with that warning, the HSE06 gaps were within 0.1 eV of VASP's. Its effect on the slabs is untested.", "warnings": ["The 4f electrons of Nd are held in the core, as for a trivalent atom, by pslibrary's PAW files with an added f projector that was set by agreement with VASP.", "In real NdPO₄, 4f levels can lie inside this gap, which may then be narrower by half an eV or more, and neither code has them.", "Nothing tests how far the two crystals would react in time, or whether this interface could be grown. Other faces, endings or oxygen contents can give very different values."], "substrate": {"formula": "NdPO4", "space_group": "P2_1/c", "lattice_lengths_A": [6.391, 6.945, 8.117], "face": "(001)", "cells_in_the_ending": 1, "outer_planes_before_relaxing": "O, O₂ at 0.6 Å, NdP at 1.2 Å, NdO₂ at 1.5 Å", "on_the_relaxed_bare_face": "each element's outermost atom lies at a depth of 0.0 Å for O, 1.0 Å for P and 1.3 Å for Nd", "hse06_gap_eV": 7.51, "r2scan_rvv10_gap_without_spin_orbit_coupling_eV": 6.37, "spin_orbit_coupling_included": true, "bare_ionisation_energy_eV": 8.69, "bare_electron_affinity_eV": 1.17}, "film": {"formula": "CdTe", "space_group": "F-43m", "lattice_lengths_A": [6.527, 6.527, 6.527], "face": "(110)", "cells_in_the_ending": 1, "outer_planes_before_relaxing": "CdTe, CdTe at 2.3 Å", "on_the_relaxed_bare_face": "each element's outermost atom lies at a depth of 0.0 Å for Te and 0.8 Å for Cd", "note": "The lattice lengths are the unstrained crystal's, and the bare levels the strained film's.", "hse06_gap_eV": 1.29, "r2scan_rvv10_gap_without_spin_orbit_coupling_eV": 1.17, "spin_orbit_coupling_included": true, "bare_ionisation_energy_eV": 5.42, "bare_electron_affinity_eV": 4.13}, "fit": "3 cells of CdTe(110) on 2 of NdPO₄(001), with [001] along [100], in 88.8 Å² and 204 atoms; the film is strained by +0.3% and −2.1% in the plane and +1.2% along its normal", "values": {"valence_offset_eV": 3.45, "conduction_offset_eV": -2.78, "work_of_separation_J_per_m2": 0.55, "shortest_distance_across_A": 2.35, "interface_dipole_eV": 0.18, "alignment": "straddling (type I), with the lower conduction edge in CdTe and the higher valence edge in CdTe"}, "standard_errors": {}, "definitions": {"valence_offset_eV": "The film's valence edge less the substrate's.", "conduction_offset_eV": "The film's conduction edge less the substrate's.", "work_of_separation_J_per_m2": "The energy to part the interface into two relaxed slabs, with the film still strained.", "shortest_distance_across_A": "The shortest distance between an atom of the substrate and one of the film.", "interface_dipole_eV": "How far joining raises the film's levels against the substrate's, from where a common vacuum level puts them."}, "search": ["the learned potential PET-MAD, with D3's dispersion, relaxed 32 placings, and has a work of separation of 0.52 J/m² for this one", "NdPO₄ ends, before relaxing and in one cell of its face, in O, O₂ at 0.6 Å, NdP at 1.2 Å, NdO₂ at 1.5 Å", "CdTe ends, before relaxing and in one cell of its face, in CdTe, CdTe at 2.3 Å", "the potential has no spin, and was given La in place of Nd"], "other_endings": [], "bonding": "shortest distance across 2.35 Å (Cd–O, the film's atom first); contacts within 1.17 times their covalent radii and 0.7 Å of both atoms' shortest: Cd–O 3.4 per nm² at 2.35–2.41 Å, Te–Nd 3.4 per nm² at 3.28–3.65 Å", "structure": {"cell_A": [[6.391, 0.0, 0.0], [0.0, 13.89, 0.0], [0.0, 0.0, 56.0]], "symbols": "O O O P Nd O O Nd P O O O O O O P Nd O O Nd P O O O O O O P Nd O O Nd P O O O O O O P Nd O O Nd P O O O O O O P Nd O O Nd P O O O O O O P Nd O O Nd P O O O O O O P Nd O O Nd P O O O O O O P Nd O O Nd P O O O O O O P Nd O O Nd P O O O O O O P Nd O O Nd P O O O O O O P Nd O O Nd P O O O O O O P Nd O O Nd P O O O Cd Te Cd Te Cd Te Cd Te Cd Te Cd Te Cd Te Cd Te Cd Te Cd Te Cd Te Cd Te Cd Te Cd Te Cd Te Cd Te Cd Te Cd Te Cd Te Cd Te Cd Te Cd Te Cd Te Cd Te Cd Te Cd Te Cd Te Cd Te Cd Te Cd Te", "substrate_atoms": 144, "positions_from_the_learned_potential_A": [[3.87, 2.44, 6.76], [1.79, 1.05, 7.44], [3.75, 5.44, 7.43], [2.75, 2.22, 7.76], [5.87, 2.26, 8.11], [5.7, 6.85, 8.21], [1.74, 3.4, 7.94], [1.62, 5.78, 8.51], [4.7, 5.72, 8.56], [3.53, 1.97, 9.09], [5.64, 4.54, 8.95], [3.86, 6.04, 9.82], [1.28, 0.68, 10.18], [5.84, 2.27, 10.72], [1.32, 4.93, 10.8], [0.32, 1.11, 11.29], [3.47, 1.09, 11.38], [3.2, 3.49, 11.65], [5.71, 0.03, 11.69], [5.42, 4.58, 11.78], [2.2, 4.6, 12.0], [1.2, 1.48, 12.47], [3.06, 5.79, 12.51], [1.22, 4.21, 13.12], [5.25, 2.74, 13.45], [3.41, 1.16, 14.06], [5.27, 5.46, 14.1], [4.27, 2.34, 14.57], [1.03, 2.38, 14.72], [0.8, 6.91, 14.91], [3.26, 3.44, 14.93], [3.04, 5.85, 15.12], [6.18, 5.81, 15.27], [5.19, 1.99, 15.74], [0.65, 4.63, 15.78], [5.21, 6.21, 16.39], [2.84, 0.74, 16.72], [1.01, 2.32, 17.33], [2.86, 4.96, 17.37], [1.86, 1.13, 17.84], [5.01, 1.1, 17.98], [4.79, 3.51, 18.18], [0.85, 0.03, 18.2], [0.63, 4.57, 18.39], [3.78, 4.6, 18.54], [2.78, 1.48, 19.01], [4.63, 5.79, 19.05], [2.8, 4.21, 19.65], [0.43, 2.74, 19.99], [4.99, 1.16, 20.59], [0.45, 5.46, 20.64], [5.86, 2.33, 21.12], [2.64, 2.36, 21.3], [2.34, 6.89, 21.45], [4.87, 3.43, 21.5], [4.57, 5.86, 21.71], [1.34, 5.8, 21.82], [0.36, 1.97, 22.3], [2.19, 4.62, 22.35], [0.37, 6.19, 22.95], [4.29, 0.88, 23.41], [2.47, 2.37, 24.22], [4.39, 5.06, 24.01], [3.36, 1.16, 24.61], [0.09, 1.14, 24.66], [6.14, 3.51, 24.92], [2.33, 0.04, 24.85], [2.05, 4.66, 24.96], [5.25, 4.73, 25.25], [4.24, 1.36, 25.84], [6.26, 5.83, 25.62], [4.2, 4.5, 26.35], [3.87, 9.39, 6.76], [1.79, 7.99, 7.44], [3.75, 12.39, 7.43], [2.75, 9.16, 7.76], [5.87, 9.2, 8.11], [5.7, 13.79, 8.21], [1.74, 10.35, 7.94], [1.62, 12.72, 8.51], [4.7, 12.67, 8.56], [3.53, 8.91, 9.09], [5.64, 11.48, 8.95], [3.86, 12.99, 9.82], [1.28, 7.63, 10.18], [5.84, 9.22, 10.72], [1.32, 11.87, 10.8], [0.32, 8.05, 11.29], [3.47, 8.04, 11.38], [3.2, 10.44, 11.65], [5.71, 6.97, 11.69], [5.42, 11.52, 11.78], [2.2, 11.55, 12.0], [1.2, 8.43, 12.47], [3.06, 12.73, 12.51], [1.22, 11.15, 13.12], [5.25, 9.68, 13.45], [3.41, 8.1, 14.06], [5.27, 12.41, 14.1], [4.27, 9.29, 14.57], [1.03, 9.32, 14.72], [0.8, 13.86, 14.91], [3.26, 10.38, 14.93], [3.04, 12.79, 15.12], [6.18, 12.76, 15.27], [5.19, 8.93, 15.74], [0.65, 11.58, 15.78], [5.21, 13.15, 16.39], [2.84, 7.68, 16.72], [1.01, 9.26, 17.33], [2.86, 11.9, 17.37], [1.86, 8.08, 17.84], [5.01, 8.04, 17.98], [4.79, 10.45, 18.18], [0.85, 6.98, 18.2], [0.63, 11.51, 18.39], [3.78, 11.55, 18.54], [2.78, 8.43, 19.01], [4.63, 12.73, 19.05], [2.8, 11.15, 19.65], [0.43, 9.68, 19.99], [4.99, 8.1, 20.59], [0.45, 12.41, 20.64], [5.86, 9.28, 21.11], [2.64, 9.3, 21.31], [2.35, 13.85, 21.48], [4.87, 10.39, 21.49], [4.57, 12.78, 21.72], [1.34, 12.75, 21.83], [0.37, 8.92, 22.3], [2.19, 11.57, 22.36], [0.37, 13.16, 22.95], [4.25, 7.9, 23.23], [2.46, 9.32, 24.21], [4.37, 11.86, 24.0], [3.4, 8.12, 24.5], [0.12, 8.07, 24.63], [6.28, 10.47, 24.98], [2.4, 6.96, 24.71], [2.08, 11.58, 25.0], [5.24, 11.59, 25.25], [4.34, 8.3, 25.66], [6.1, 12.82, 25.59], [4.22, 11.2, 26.32], [6.2, 3.24, 48.43], [4.91, 0.93, 49.24], [3.55, 0.93, 46.79], [1.93, 3.24, 46.65], [0.28, 3.22, 44.37], [5.06, 0.91, 44.36], [3.48, 0.91, 42.03], [1.86, 3.22, 42.03], [0.28, 3.22, 39.69], [5.06, 0.91, 39.69], [3.48, 0.91, 37.36], [1.86, 3.22, 37.36], [0.28, 3.22, 35.02], [5.06, 0.91, 35.02], [3.48, 0.91, 32.68], [1.86, 3.22, 32.68], [0.24, 3.23, 30.39], [5.01, 0.94, 30.31], [3.34, 0.98, 28.07], [1.56, 3.14, 27.91], [6.2, 7.87, 48.43], [4.91, 5.56, 49.24], [3.55, 5.56, 46.79], [1.93, 7.87, 46.65], [0.28, 7.85, 44.37], [5.06, 5.54, 44.36], [3.48, 5.54, 42.03], [1.86, 7.85, 42.03], [0.28, 7.85, 39.69], [5.06, 5.54, 39.69], [3.48, 5.54, 37.36], [1.86, 7.85, 37.36], [0.28, 7.85, 35.02], [5.06, 5.54, 35.02], [3.48, 5.54, 32.68], [1.86, 7.85, 32.68], [0.41, 7.84, 30.27], [5.08, 5.57, 30.36], [3.25, 5.44, 28.29], [1.82, 7.88, 27.88], [6.2, 12.5, 48.43], [4.91, 10.19, 49.24], [3.55, 10.19, 46.79], [1.93, 12.5, 46.65], [0.28, 12.48, 44.37], [5.06, 10.17, 44.36], [3.48, 10.17, 42.03], [1.86, 12.48, 42.03], [0.28, 12.48, 39.69], [5.06, 10.17, 39.69], [3.48, 10.17, 37.36], [1.86, 12.48, 37.36], [0.28, 12.48, 35.02], [5.06, 10.17, 35.02], [3.48, 10.17, 32.68], [1.86, 12.48, 32.68], [0.22, 12.53, 30.4], [5.16, 10.13, 30.43], [3.44, 10.15, 28.28], [1.86, 12.48, 28.16]], "relaxed_positions_A": [[3.87, 2.44, 6.76], [1.79, 1.05, 7.44], [3.75, 5.44, 7.43], [2.75, 2.22, 7.76], [5.87, 2.26, 8.11], [5.7, 6.85, 8.21], [1.74, 3.4, 7.94], [1.62, 5.78, 8.51], [4.7, 5.72, 8.56], [3.53, 1.97, 9.09], [5.64, 4.54, 8.95], [3.86, 6.04, 9.82], [1.28, 0.68, 10.18], [5.84, 2.27, 10.72], [1.32, 4.93, 10.8], [0.32, 1.11, 11.29], [3.47, 1.09, 11.38], [3.2, 3.49, 11.65], [5.71, 0.03, 11.69], [5.42, 4.58, 11.78], [2.2, 4.6, 12.0], [1.2, 1.48, 12.47], [3.06, 5.79, 12.51], [1.22, 4.21, 13.12], [5.25, 2.74, 13.45], [3.41, 1.16, 14.06], [5.27, 5.46, 14.1], [4.27, 2.34, 14.57], [1.03, 2.38, 14.72], [0.8, 6.91, 14.91], [3.26, 3.44, 14.93], [3.04, 5.85, 15.12], [6.18, 5.81, 15.27], [5.19, 1.99, 15.74], [0.65, 4.63, 15.78], [5.21, 6.21, 16.39], [2.84, 0.74, 16.72], [1.01, 2.32, 17.33], [2.86, 4.96, 17.37], [1.86, 1.13, 17.84], [5.01, 1.1, 17.98], [4.79, 3.51, 18.18], [0.85, 0.03, 18.2], [0.63, 4.57, 18.39], [3.78, 4.6, 18.54], [2.78, 1.48, 19.01], [4.63, 5.79, 19.05], [2.8, 4.21, 19.65], [0.43, 2.74, 19.99], [4.99, 1.16, 20.59], [0.45, 5.46, 20.64], [5.84, 2.35, 21.11], [2.61, 2.38, 21.25], [2.39, 6.9, 21.41], [4.83, 3.45, 21.46], [4.61, 5.88, 21.68], [1.36, 5.83, 21.8], [0.37, 2.01, 22.29], [2.19, 4.63, 22.34], [0.37, 6.27, 22.89], [4.32, 0.85, 23.33], [2.5, 2.36, 24.13], [4.43, 5.03, 23.89], [3.38, 1.15, 24.52], [0.09, 1.12, 24.53], [6.21, 3.49, 24.84], [2.34, 0.04, 24.76], [2.11, 4.64, 24.86], [5.3, 4.72, 25.13], [4.28, 1.34, 25.74], [6.32, 5.82, 25.49], [4.23, 4.51, 26.22], [3.87, 9.39, 6.76], [1.79, 7.99, 7.44], [3.75, 12.39, 7.43], [2.75, 9.16, 7.76], [5.87, 9.2, 8.11], [5.7, 13.79, 8.21], [1.74, 10.35, 7.94], [1.62, 12.72, 8.51], [4.7, 12.67, 8.56], [3.53, 8.91, 9.09], [5.64, 11.48, 8.95], [3.86, 12.99, 9.82], [1.28, 7.63, 10.18], [5.84, 9.22, 10.72], [1.32, 11.87, 10.8], [0.32, 8.05, 11.29], [3.47, 8.04, 11.38], [3.2, 10.44, 11.65], [5.71, 6.97, 11.69], [5.42, 11.52, 11.78], [2.2, 11.55, 12.0], [1.2, 8.43, 12.47], [3.06, 12.73, 12.51], [1.22, 11.15, 13.12], [5.25, 9.68, 13.45], [3.41, 8.1, 14.06], [5.27, 12.41, 14.1], [4.27, 9.29, 14.57], [1.03, 9.32, 14.72], [0.8, 13.86, 14.91], [3.26, 10.38, 14.93], [3.04, 12.79, 15.12], [6.18, 12.76, 15.27], [5.19, 8.93, 15.74], [0.65, 11.58, 15.78], [5.21, 13.15, 16.39], [2.84, 7.68, 16.72], [1.01, 9.26, 17.33], [2.86, 11.9, 17.37], [1.86, 8.08, 17.84], [5.01, 8.04, 17.98], [4.79, 10.45, 18.18], [0.85, 6.98, 18.2], [0.63, 11.51, 18.39], [3.78, 11.55, 18.54], [2.78, 8.43, 19.01], [4.63, 12.73, 19.05], [2.8, 11.15, 19.65], [0.43, 9.68, 19.99], [4.99, 8.1, 20.59], [0.45, 12.41, 20.64], [5.85, 9.29, 21.11], [2.63, 9.31, 21.27], [2.39, 13.86, 21.45], [4.83, 10.4, 21.45], [4.61, 12.79, 21.69], [1.36, 12.78, 21.8], [0.38, 8.97, 22.29], [2.2, 11.59, 22.35], [0.36, 13.22, 22.89], [4.3, 7.87, 23.18], [2.49, 9.3, 24.16], [4.42, 11.84, 23.89], [3.43, 8.09, 24.44], [0.16, 8.06, 24.53], [6.35, 10.46, 24.9], [2.42, 6.94, 24.65], [2.14, 11.58, 24.91], [5.3, 11.59, 25.14], [4.4, 8.26, 25.59], [6.14, 12.82, 25.48], [4.24, 11.2, 26.19], [6.25, 3.27, 48.33], [4.95, 0.95, 49.14], [3.6, 0.95, 46.69], [1.97, 3.26, 46.55], [0.33, 3.24, 44.27], [5.1, 0.93, 44.27], [3.52, 0.93, 41.93], [1.91, 3.24, 41.93], [0.33, 3.24, 39.59], [5.1, 0.93, 39.59], [3.52, 0.93, 37.26], [1.91, 3.24, 37.26], [0.33, 3.24, 34.92], [5.1, 0.93, 34.92], [3.52, 0.93, 32.59], [1.91, 3.24, 32.58], [0.28, 3.24, 30.29], [5.07, 0.95, 30.22], [3.4, 1.0, 27.95], [1.65, 3.19, 27.83], [6.25, 7.9, 48.33], [4.95, 5.58, 49.14], [3.6, 5.58, 46.69], [1.97, 7.89, 46.55], [0.33, 7.87, 44.27], [5.1, 5.56, 44.27], [3.52, 5.56, 41.93], [1.91, 7.87, 41.93], [0.33, 7.87, 39.59], [5.1, 5.56, 39.59], [3.52, 5.56, 37.26], [1.91, 7.87, 37.26], [0.33, 7.87, 34.92], [5.1, 5.56, 34.92], [3.52, 5.56, 32.59], [1.91, 7.87, 32.58], [0.45, 7.87, 30.18], [5.13, 5.59, 30.27], [3.33, 5.5, 28.16], [1.84, 7.9, 27.77], [6.25, 12.53, 48.33], [4.95, 10.21, 49.14], [3.6, 10.21, 46.69], [1.97, 12.52, 46.55], [0.33, 12.5, 44.27], [5.1, 10.19, 44.27], [3.52, 10.19, 41.93], [1.91, 12.5, 41.93], [0.33, 12.5, 39.59], [5.1, 10.19, 39.59], [3.52, 10.19, 37.26], [1.91, 12.5, 37.26], [0.33, 12.5, 34.92], [5.1, 10.19, 34.92], [3.52, 10.19, 32.59], [1.91, 12.5, 32.58], [0.29, 12.54, 30.28], [5.2, 10.15, 30.33], [3.5, 10.14, 28.15], [1.93, 12.49, 28.05]], "largest_force_eV_per_A": 0.045}, "run_times": ["structure search with the learned potential PET-MAD and D3 (204 atoms): 761 s on 16 vCPUs (AMD EPYC).", "r²SCAN+rVV10 potentials and edges of a bulk crystal in our DFT code, 2 runs (2 to 24 atoms): 4 to 10 s each on 16 vCPUs (AMD EPYC).", "HSE06 band edges of a bulk crystal in our DFT code (24 atoms): 28 s on 60 vCPUs (AMD EPYC).", "HSE06 band edges of a bulk crystal in our DFT code (2 atoms): 9 s on 16 vCPUs (AMD EPYC).", "r²SCAN+rVV10 relaxation of a slab in our DFT code, 3 runs (60 to 204 atoms): 89 to 2,222 s each on 16 vCPUs (AMD EPYC).", "r²SCAN+rVV10 single point of a slab in our DFT code, 3 runs (60 to 204 atoms): 59 to 478 s each on 16 vCPUs (AMD EPYC)."]}